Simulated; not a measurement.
{"series": "Guests in W₂C, on the C site", "what_changes": "the guest", "about": "These values are gathered from the members' own records, and the series may have further members that aren't given here. A pair of members is compared in the methods that have both. The methods disagree on it if two put it in opposite orders, each by more than any stated margin, and it's otherwise too close to tell if one is within that margin. Signs are counted likewise. A percentage is null where the mean size is within the margin. Agreement between methods doesn't show that they're right.", "quantities": [{"quantity": "the solution energy from the guest's element, with the replaced atom going to its own pure element, in eV", "methods_and_checks": ["Calculated in the DFT code at 0 K, at r²SCAN's structures, which began from a learned potential's search. The other methods are single points. These solution energies haven't been checked against measurements."], "members": [{"member": "Be", "r²SCAN": 1.61, "PBEsol": 1.75, "RPBE": 1.57, "optB86b-vdW": 1.65}, {"member": "Al", "r²SCAN": 4.44, "PBEsol": 4.74, "RPBE": 4.47, "optB86b-vdW": 4.48}, {"member": "Si", "r²SCAN": 3.42, "PBEsol": 3.53, "RPBE": 3.41, "optB86b-vdW": 3.48}, {"member": "Mn", "r²SCAN": 3.9, "PBEsol": 3.67, "RPBE": 3.53, "optB86b-vdW": 3.46}, {"member": "Fe", "r²SCAN": 3.89, "PBEsol": 3.51, "RPBE": 3.44, "optB86b-vdW": 3.34}, {"member": "Co", "r²SCAN": 3.52, "PBEsol": 3.49, "RPBE": 3.34, "optB86b-vdW": 3.31}, {"member": "Ni", "r²SCAN": 3.52, "PBEsol": 3.7, "RPBE": 3.51, "optB86b-vdW": 3.52}, {"member": "Cu", "r²SCAN": 3.56, "PBEsol": 3.62, "RPBE": 3.65, "optB86b-vdW": 3.46}, {"member": "Zn", "r²SCAN": 4.32, "PBEsol": 4.35, "RPBE": 4.43, "optB86b-vdW": 4.18}, {"member": "Ga", "r²SCAN": 4.68, "PBEsol": 4.89, "RPBE": 4.8, "optB86b-vdW": 4.73}, {"member": "Ge", "r²SCAN": 4.66, "PBEsol": 4.75, "RPBE": 4.7, "optB86b-vdW": 4.65}, {"member": "Ru", "r²SCAN": 4.44, "PBEsol": 4.79, "RPBE": 4.43, "optB86b-vdW": 4.52}, {"member": "Rh", "r²SCAN": 4.16, "PBEsol": 4.49, "RPBE": 4.18, "optB86b-vdW": 4.24}, {"member": "Pd", "r²SCAN": 4.86, "PBEsol": 5.09, "RPBE": 4.88, "optB86b-vdW": 4.81}, {"member": "Ag", "r²SCAN": 6.29, "PBEsol": 6.29, "RPBE": 6.29, "optB86b-vdW": 6.02}, {"member": "Cd", "r²SCAN": 7.17, "PBEsol": 7.22, "RPBE": 7.25, "optB86b-vdW": 6.95}, {"member": "In", "r²SCAN": 7.39, "PBEsol": 7.57, "RPBE": 7.56, "optB86b-vdW": 7.34}, {"member": "Sn", "r²SCAN": 7.34, "PBEsol": 7.49, "RPBE": 7.38, "optB86b-vdW": 7.28}, {"member": "Sb", "r²SCAN": 7.43, "PBEsol": 7.47, "RPBE": 7.4, "optB86b-vdW": 7.31}, {"member": "Os", "r²SCAN": 5.03, "PBEsol": 5.39, "RPBE": 4.99, "optB86b-vdW": 5.08}, {"member": "Ir", "r²SCAN": 4.42, "PBEsol": 4.81, "RPBE": 4.42, "optB86b-vdW": 4.51}, {"member": "Pt", "r²SCAN": 4.63, "PBEsol": 4.98, "RPBE": 4.66, "optB86b-vdW": 4.69}, {"member": "Au", "r²SCAN": 6.0, "PBEsol": 6.12, "RPBE": 5.99, "optB86b-vdW": 5.82}, {"member": "Bi", "r²SCAN": 9.38, "PBEsol": 9.27, "RPBE": 9.29, "optB86b-vdW": 9.04}], "agreement": {"margin": 0.05, "PBEsol against r²SCAN": {"on_each_member's_sign": {"agree": 24, "disagree": 0}, "on_each_pair's_order": {"agree": 252, "disagree": 4, "too_close_to_tell": 20}, "mean_difference": 0.122, "mean_absolute_difference_as_percent_of_the_mean_size": 3.7, "mean_absolute_difference_in_changes_between_members_as_percent_of_their_mean_size": 11.2}, "RPBE against r²SCAN": {"on_each_member's_sign": {"agree": 24, "disagree": 0}, "on_each_pair's_order": {"agree": 254, "disagree": 4, "too_close_to_tell": 18}, "mean_difference": -0.0204, "mean_absolute_difference_as_percent_of_the_mean_size": 1.7, "mean_absolute_difference_in_changes_between_members_as_percent_of_their_mean_size": 7.2}, "optB86b-vdW against r²SCAN": {"on_each_member's_sign": {"agree": 24, "disagree": 0}, "on_each_pair's_order": {"agree": 252, "disagree": 6, "too_close_to_tell": 18}, "mean_difference": -0.0913, "mean_absolute_difference_as_percent_of_the_mean_size": 2.7, "mean_absolute_difference_in_changes_between_members_as_percent_of_their_mean_size": 10.1}}}]}